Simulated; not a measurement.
{"property": "nucleation of a metal on a surface: a small cluster, flat against heaped", "metal": "Ag", "atoms": 6, "substrate": "α-cristobalite SiO₂(101) with 2.4 OSiMe₃ and 2.4 OH per nm²", "series": ["Ag clusters on α-cristobalite SiO₂(101) with 2.4 OSiMe₃ and 2.4 OH per nm², by the number of atoms", "Clusters of 6 atoms on α-cristobalite SiO₂(101) with 2.4 OSiMe₃ and 2.4 OH per nm², by the metal", "Clusters of 6 Ag atoms, by the substrate"], "slab": "The slab was cut from the bulk crystal, with two sheets of tetrahedra. Its lowest layers are held at the bulk's places, and their cut bonds are capped with H. Its top was annealed with the learned potential PET-MAD-S 1.6, and r²SCAN+rVV10 then chose among several forms. SiMe₃ took the place of H in half of the silanols. Its cell has 160 atoms. The groups are crowded, and this is one of several ways to place them.", "method": "Plane-wave PAW DFT, with a dipole correction, a 2×2 k-mesh and 0.03 eV of Gaussian smearing, from which the energies are extrapolated to none. r²SCAN+rVV10 (cutoff 570 eV) chose the structures. PBEsol (510 eV) and rev-vdW-DF2 (510 eV) relaxed those again wherever they give a value, with no wider search. All are on r²SCAN+rVV10's lattice. HSE06+D3(BJ) (510 eV) gives single points on r²SCAN+rVV10's structures. In the DFT code each final energy had a search for lower electronic states with collinear spins, which doesn't try every magnetic order. There is no spin–orbit, zero-point or thermal term, and no vibrations were calculated. The free atom is in each method's lowest state, which needn't be the real atom's.", "search": "The learned potentials PET-MAD-S v1.6.0 and PET-OMat-S v1.0.0 (with D3) and a third one relaxed 698 random, grown and altered starts, some of them as deep as the lone adatom, and any that split or came within 4.3 Å of its periodic image was dropped. r²SCAN+rVV10 at 450 eV on a 1×1 k-mesh shifted off Γ began to relax 34 of their low structures, and went on with 9, of which 4 had the full settings. A potential also chose some of the relaxations' steps, but every structure here ends on DFT's own forces (at most 0.06 eV/Å, or 0.08 in the other relaxed methods).", "definitions": "A cluster is heaped if an atom sits on top of others, or stands over 1.2 Å above one and clearly further from the slab, so an upright one counts. Any other is called flat, and can be tilted, puckered or even three-dimensional. Either may be a saddle. One under which a bond of the slab has parted counts apart, as reacted. Reactions, alloying and defects weren't searched for. But for their difference, the energies are of the lower of flat and heaped, and a positive binding is a gain.", "known_errors": "This method missed our own marks against measurements. In r²SCAN+rVV10, dimers' binding on metals had a median error of 47% (0.09 eV; always guessing the measured median gives 34%), too strong in 6 of 14, with the right sign in 10 of 11 changes over 0.1 eV. Lone atoms' binding, nearly all on metals, had a median error of 26% (0.53 eV; always guessing the measured median gives 15%), too strong in 21 of 26, with the right sign in 48 of 62 changes over 0.1 eV. Whether the flat cluster of six is the lower gave the observed wetting in 50 of 59 pairs, and wrongly said 'wets' in 9 and 'does not wet' in 0, while guessing that metals alone are wetted gets 50. No nitride, silica or passivated face was among these. A search of twice the effort from another seed, on 25 random pairs of this sort, ended over 0.1 eV lower for 8 of 129 structures and as much higher for 1 (by at most 1.2 eV, or 11% of that one's binding against free atoms). It found 6 forms that the first hadn't, and missed 3. With a denser mesh (and a metal one layer thicker) or a wider sheet, the binding per atom of 12 clusters of four against free atoms moved by at most 0.09 eV (2%). Heaped less flat moved by at most 0.11 eV (10% of its mean size), but for one case whose new search missed the lowest heap, by 2.0 eV.", "doubts": ["Some of these results are doubtful; see the notes after them."], "note": "Its flat form's atoms differ in height by 1.5 Å, so that form isn't a level layer.", "energies_eV": {"heaped less flat, for the whole cluster (positive if flat is lower)": {"r²SCAN+rVV10": -0.66, "rev-vdW-DF2": -0.29, "HSE06+D3(BJ)": -0.57}, "binding per atom, against lone adatoms": {"r²SCAN+rVV10": 1.37, "PBEsol": 1.52, "rev-vdW-DF2": 1.28, "HSE06+D3(BJ)": 1.15}, "binding of the last atom, against a lone adatom": {"r²SCAN+rVV10": 2.08, "PBEsol": 2.29, "rev-vdW-DF2": 2.03}, "energy per atom over the bulk metal": {"r²SCAN+rVV10": 1.35, "PBEsol": 1.35, "rev-vdW-DF2": 1.17}, "binding per atom, against free atoms": {"r²SCAN+rVV10": 1.82, "PBEsol": 1.73, "rev-vdW-DF2": 1.59, "HSE06+D3(BJ)": 1.62}, "binding against two clusters, of 4 and 2 atoms": {"r²SCAN+rVV10": 1.57, "PBEsol": 1.76, "rev-vdW-DF2": 1.48, "HSE06+D3(BJ)": 1.44}, "binding against two clusters, of 3 and 3 atoms": {"r²SCAN+rVV10": 2.42, "PBEsol": 2.67, "rev-vdW-DF2": 2.44}}, "agreement_on_the_sign": {"heaped less flat, for the whole cluster (positive if flat is lower)": "all 3 methods agree", "binding per atom, against lone adatoms": "all 4 methods agree"}, "changes_of_form": ["In PBEsol the flat cluster became heaped."], "structures_in_r²SCAN+rVV10": {"surface_cell_ang": [[12.86, 0.0], [-2.05, 12.69]], "flat": {"shape": "planar", "raised_atoms": 0, "distances_between_neighbours_ang": [2.65, 2.65, 2.65, 2.65, 2.65, 2.66, 2.72, 2.74, 2.75], "each_atom's_nearest_in_the_slab_ang": ["H 2.73, H 2.95", "H 2.46", "H 2.88", "H 2.53, H 2.66, H 2.85", "H 2.84, H 2.84, H 3.01", "H 3.03, H 3.40"], "heights_over_the_clean_slab's_highest_atom_but_H_ang": [2.53, 1.84, 2.71, 1.22, 2.13, 2.07], "largest_move_of_a_slab_atom_but_H_ang": 0.15, "bader_charge_e": 0.07, "atoms'_Hirshfeld_moments_muB": [0.0, 0.0, 0.0, 0.0, 0.0, 0.0], "moment_of_the_cell_muB": 0.0, "highest_filled_and_lowest_empty_level_on_the_mesh_from_the_vacuum_eV": [-5.09, -2.85], "binding_within_the_cluster_lifted_off_and_frozen_eV": 9.45, "binding_of_that_frozen_cluster_to_the_slab_eV": 0.84, "distance_to_its_periodic_image_ang": 7.8, "atoms_from_its_middle_ang": ["Ag -0.22 -1.51 0.45", "Ag 1.46 0.54 -0.25", "Ag -2.81 -1.00 0.63", "Ag 0.42 2.90 -0.86", "Ag -1.20 1.03 0.05", "Ag 2.35 -1.95 -0.01"], "nearest_slab_atoms_ang": ["H 3.11 1.02 -2.01", "H 1.40 3.22 -3.17", "H 2.26 4.37 -2.12", "H -1.03 -3.58 -1.13", "H -2.32 0.40 -2.49", "H -2.58 2.12 -2.19", "H 0.45 5.57 -1.86", "H -0.21 -0.53 -2.33", "H -3.13 -1.85 -2.10", "H 2.58 -2.97 -2.86", "C 2.26 3.89 -3.10", "C -2.67 1.33 -2.94", "H 0.46 -3.93 -2.02"]}, "heaped": {"shape": "three-dimensional", "raised_atoms": 3, "distances_between_neighbours_ang": [2.64, 2.65, 2.65, 2.66, 2.68, 2.7, 2.71, 2.72, 2.78], "each_atom's_nearest_in_the_slab_ang": ["H 2.26, H 2.37", "O 2.60, H 2.85, H 2.96", "H 2.71, H 2.81", "O 2.43", "H 2.75, H 3.00, H 3.02", "H 3.62"], "heights_over_the_clean_slab's_highest_atom_but_H_ang": [-1.58, -2.09, 0.43, -1.75, 0.15, 2.42], "largest_move_of_a_slab_atom_but_H_ang": 1.51, "bader_charge_e": 0.14, "atoms'_Hirshfeld_moments_muB": [0.0, 0.0, 0.0, 0.0, 0.0, 0.0], "moment_of_the_cell_muB": 0.0, "highest_filled_and_lowest_empty_level_on_the_mesh_from_the_vacuum_eV": [-4.5, -2.23], "binding_within_the_cluster_lifted_off_and_frozen_eV": 9.38, "binding_of_that_frozen_cluster_to_the_slab_eV": 1.57, "distance_to_its_periodic_image_ang": 8.2, "atoms_from_its_middle_ang": ["Ag -0.93 -0.45 -1.17", "Ag 0.89 -2.38 -1.69", "Ag -0.43 1.31 0.83", "Ag -1.70 2.12 -1.35", "Ag 1.11 -0.99 0.55", "Ag 1.06 0.37 2.82"], "nearest_slab_atoms_ang": ["H 0.77 0.52 -2.29", "H -2.35 -2.16 -0.36", "O -2.71 3.65 -2.94", "O 0.76 -3.76 -3.88", "H 0.18 3.92 0.36", "H 2.00 1.36 -0.58", "H -4.08 0.67 -1.58", "H -2.96 -0.91 0.73", "H -0.46 -3.58 0.51", "H -2.21 4.90 -0.74", "H 4.04 -0.52 0.13", "C -3.23 -1.83 0.22", "H -3.07 4.51 -2.68", "O 1.81 -1.40 -4.44", "H 1.65 -5.36 -1.76", "O -1.98 1.75 -4.44", "O 1.17 0.85 -3.12", "H 2.89 -4.63 -0.73", "H 0.79 -4.82 0.41", "H 2.51 2.79 0.30", "O -0.81 -5.18 -2.29", "C -0.28 -4.66 0.52", "Si 1.67 -2.93 -4.94"]}}, "states_in_HSE06+D3(BJ)": {"flat": {"moment_of_the_cell_muB": 0.0, "highest_filled_and_lowest_empty_level_on_the_mesh_from_the_vacuum_eV": [-5.17, -2.62]}, "heaped": {"moment_of_the_cell_muB": 0.0, "highest_filled_and_lowest_empty_level_on_the_mesh_from_the_vacuum_eV": [-4.59, -1.92]}, "clean slab": {"band_edges_from_the_vacuum_on_a_2x2_mesh_through_Gamma_eV": [-7.51, -0.78]}, "D3's_part_of_heaped_less_flat_which_can_jump_with_coordination_eV": -0.85}, "lone_adatom": {"binding_against_the_free_atom_eV": {"r²SCAN+rVV10": 0.46, "PBEsol": 0.22, "rev-vdW-DF2": 0.31, "HSE06+D3(BJ)": 0.48}, "in_r²SCAN+rVV10": {"each_atom's_nearest_in_the_slab_ang": ["O 2.78, H 2.84, O 3.05, H 3.07, H 3.14"], "heights_over_the_clean_slab's_highest_atom_but_H_ang": [-1.72], "largest_move_of_a_slab_atom_but_H_ang": 0.07, "bader_charge_e": 0.07, "atoms'_Hirshfeld_moments_muB": [0.7], "moment_of_the_cell_muB": 1.0, "highest_filled_and_lowest_empty_level_on_the_mesh_from_the_vacuum_eV": [-3.98, -2.85]}}, "free_atom's_unpaired_electrons": {"r²SCAN+rVV10": 1.0, "PBEsol": 1.0, "rev-vdW-DF2": 1.0, "HSE06+D3(BJ)": 1.0}, "bulk_metal_cohesive_energy_eV": {"r²SCAN+rVV10": 3.17, "PBEsol": 3.09, "rev-vdW-DF2": 2.77}, "clean_slab_in_r²SCAN+rVV10": {"band_edges_from_the_vacuum_on_a_2x2_mesh_through_Gamma_eV": [-6.86, -0.93]}, "other_runs": "Those of the lone adatom, the clean slab and the other references are in this pair's record of two atoms, and each smaller cluster's in its own.", "notes_on_the_results": {"doubts": ["The lone adatom lies 1.7 Å below the slab's highest atom but H, and so in the surface or a hollow of it.", "Under the flat cluster of 5, a slab atom over 4.5 Å away moved by 0.8 Å, so its energy may include a change of the surface itself.", "An atom of the flat cluster of 5 lies 2.2 Å below the slab's highest atom but H, and so in the surface or a hollow of it.", "Under the heaped cluster of 5, a slab atom over 4.5 Å away moved by 0.4 Å, so its energy may include a change of the surface itself.", "An atom of the heaped cluster of 5 lies 1.5 Å below the slab's highest atom but H, and so in the surface or a hollow of it.", "Under the heaped cluster, a slab atom over 4.5 Å away moved by 1.4 Å, so its energy may include a change of the surface itself.", "An atom of the heaped cluster lies 2.1 Å below the slab's highest atom but H, and so in the surface or a hollow of it.", "In r²SCAN+rVV10 the lone adatom has sunk into the surface, while 3 of the 6 atoms of the cluster that the energies use lie over 1.5 Å higher. So its bindings against lone adatoms include the cost of bringing those up, and don't say how atoms bind when they meet on top of the surface.", "The flat cluster rests on top of the surface's caps, 3.3 Å higher than the foot of the heaped one, which reaches between them, so heaped less flat isn't a preference of shape. Starts at the lone adatom's depth left no lower intact flat one, though a flat one between them may have been missed.", "The program questioned the state or energy of the flat cluster of 5 in r²SCAN+rVV10 (unconfirmed_state) and the flat cluster of 5 in rev-vdW-DF2 (unconfirmed_state)."]}, "run_times": ["relaxations with a learned potential, and not DFT, 5 runs (166 atoms): 1 to 50 s each on one shared H100.", "search for a cluster's structures on the learned potential PET-MAD-S v1.6.0 (166 atoms): 3,440 s on 8 vCPUs (AMD EPYC).", "search for a cluster's structures on the learned potential PET-OMat-S v1.0.0 (166 atoms): 2,460 s on 8 vCPUs (AMD EPYC).", "r²SCAN+rVV10 points of a first look at a cluster, in the DFT code, 8 runs (166 atoms): 12 to 14 s each on one H100.", "r²SCAN+rVV10 points of a first look at a cluster (first steps chosen on PET-MAD-S v1.6.0, corrected to them), in the DFT code, 11 runs (166 atoms): 22 to 35 s each on one H100.", "r²SCAN+rVV10 points of a first look at a cluster (first steps chosen on PET-OMat-S v1.0.0, corrected to them), in the DFT code, 14 runs (166 atoms): 19 to 29 s each on one H100.", "r²SCAN+rVV10 points that relax a cluster, in the DFT code, 4 runs (166 atoms): 12 to 14 s each on one H100.", "r²SCAN+rVV10 points that relax a cluster (first steps chosen on PET-OMat-S v1.0.0, corrected to them), in the DFT code, 2 runs (166 atoms): 30 to 55 s each on one H100.", "r²SCAN+rVV10 points that relax a cluster (first steps chosen on PET-MAD-S v1.6.0, corrected to them), in the DFT code, 3 runs (166 atoms): 25 to 44 s each on one H100.", "r²SCAN+rVV10 points that relax a cluster, with the search for lower states, in the DFT code, 2 runs (166 atoms): 22 s each on one H100.", "r²SCAN+rVV10 points that relax a cluster, with the search for lower states (first steps chosen on PET-MAD-S v1.6.0, corrected to them), in the DFT code, 2 runs (166 atoms): 43 to 75 s each on one H100.", "search for a cluster's structures at the lone adatom's depth, on the learned potential PET-MAD-S v1.6.0, 2 runs (166 atoms): 480 to 915 s each on 16 vCPUs (AMD EPYC).", "search for a cluster's structures at the lone adatom's depth, on the learned potential PET-OMat-S v1.0.0, 2 runs (166 atoms): 371 to 656 s each on 16 vCPUs (AMD EPYC, Intel Xeon).", "PBEsol points that relax a cluster, with the search for lower states, in the DFT code (166 atoms): 29 s on one H100.", "rev-vdW-DF2 points that relax a cluster, with the search for lower states, in the DFT code (166 atoms): 25 s on one H100.", "HSE06+D3(BJ) single point of a cluster on its slab, with the search for lower states, in the DFT code, 2 runs (166 atoms): 67 to 73 s each on one H100.", "r²SCAN+rVV10 single points of a cluster lifted off its slab, with the search for lower states, in the DFT code, 2 runs (6 atoms): 10 s each on one H100.", "PBEsol points that relax a cluster, with the search for lower states (first steps chosen on PET-MAD-S v1.6.0, corrected to them), in the DFT code (166 atoms): 46 s on one H100.", "rev-vdW-DF2 points that relax a cluster, with the search for lower states (first steps chosen on PET-MAD-S v1.6.0, corrected to them), in the DFT code (166 atoms): 45 s on one H100."]}